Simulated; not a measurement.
{"series": "Selective deposition: AlEt₃ [triethylaluminium] on a layer of each inhibitor on bare Cu(111)", "what_changes": "the inhibitor", "about": "These values are gathered from the members' own records, and the series may have further members that aren't given here. A pair of members is compared in the methods that have both. The methods disagree on it if two put it in opposite orders, each by more than any stated margin, and it's otherwise too close to tell if one is within that margin. Signs are counted likewise. A percentage is null where the mean size is within the margin. Agreement between methods doesn't show that they're right.", "quantities": [{"quantity": "the whole precursor's adsorption energy on the full layer, in eV", "methods_and_checks": ["Plane-wave PAW DFT on slabs in the DFT code. Learned potentials proposed the structures, r²SCAN+rVV10 converged them, and any other method is a single point on those. Energies have no zero-point terms. Each member has the fastest of its searched reactions, by transition-state theory at 250 °C and 10 Pa, so the sort can change along the series. A product can fall back until its by-product leaves, or until a further step uses it up, which is assumed to take a second. An H atom that splits off an arriving molecule on a metal is assumed not to return. The layer is one packing in a small periodic cell, on an ideal slab, and a missing molecule repeats in every cell. A real layer has a range of gaps, and boundaries and dirt, and can spread aside to make room. A co-reactant can also change it, as by hydrolysing a silane's remaining ligands. So these numbers don't say whether a real film grows. No barrier in a layer has been checked against a measurement. Forty cases on layers were searched again, from another seed and with twice the effort. In r²SCAN+rVV10, 76 bound states moved by 0.06 eV on average (5% of the binding), and three were lower by 0.2 to 0.9 eV. 126 reactions' tops moved by 0.15 eV (13% of their mean distance from the gas's level): 12 were lower by 0.2 to 1.3 eV, and 14 higher by 0.2 to 1.0. So the fastest rate at 250 °C moved over a hundredfold on 17 of 75 faces. Both searches share their potentials and their rules for sites, and can miss the same path. These are calculated steps on ideal slabs, and no forecast of whether or where a film grows, even where the methods agree. A rule that we built on such steps called 22 of 50 published cases of selective deposition rightly (44%), where always saying “no selectivity” gets 25."], "members": [{"member": "BuSH [butanethiol]", "r²SCAN+rVV10": -0.49, "rev-vdW-DF2": -0.46, "optB88-vdW": -0.68}, {"member": "aniline", "r²SCAN+rVV10": -0.54, "rev-vdW-DF2": -0.49, "optB88-vdW": -0.71}], "agreement": {"margin": 0.1, "all methods": {"on_each_member's_sign": {"agree": 2, "disagree": 0}, "on_each_pair's_order": {"agree": 0, "disagree": 0, "too_close_to_tell": 1}}, "rev-vdW-DF2 against r²SCAN+rVV10": {"on_each_member's_sign": {"agree": 2, "disagree": 0}, "on_each_pair's_order": {"agree": 0, "disagree": 0, "too_close_to_tell": 1}, "mean_difference": 0.04, "mean_absolute_difference_as_percent_of_the_mean_size": 7.8, "mean_absolute_difference_in_changes_between_members_as_percent_of_their_mean_size": null}, "optB88-vdW against r²SCAN+rVV10": {"on_each_member's_sign": {"agree": 2, "disagree": 0}, "on_each_pair's_order": {"agree": 0, "disagree": 0, "too_close_to_tell": 1}, "mean_difference": -0.18, "mean_absolute_difference_as_percent_of_the_mean_size": 35.0, "mean_absolute_difference_in_changes_between_members_as_percent_of_their_mean_size": null}}}, {"quantity": "the energy of the fastest reaction's top on the full layer, from the reactants, in eV", "methods_and_checks": ["Plane-wave PAW DFT on slabs in the DFT code. Learned potentials proposed the structures, r²SCAN+rVV10 converged them, and any other method is a single point on those. Energies have no zero-point terms. Each member has the fastest of its searched reactions, by transition-state theory at 250 °C and 10 Pa, so the sort can change along the series. A product can fall back until its by-product leaves, or until a further step uses it up, which is assumed to take a second. An H atom that splits off an arriving molecule on a metal is assumed not to return. The layer is one packing in a small periodic cell, on an ideal slab, and a missing molecule repeats in every cell. A real layer has a range of gaps, and boundaries and dirt, and can spread aside to make room. A co-reactant can also change it, as by hydrolysing a silane's remaining ligands. So these numbers don't say whether a real film grows. No barrier in a layer has been checked against a measurement. Forty cases on layers were searched again, from another seed and with twice the effort. In r²SCAN+rVV10, 76 bound states moved by 0.06 eV on average (5% of the binding), and three were lower by 0.2 to 0.9 eV. 126 reactions' tops moved by 0.15 eV (13% of their mean distance from the gas's level): 12 were lower by 0.2 to 1.3 eV, and 14 higher by 0.2 to 1.0. So the fastest rate at 250 °C moved over a hundredfold on 17 of 75 faces. Both searches share their potentials and their rules for sites, and can miss the same path. These are calculated steps on ideal slabs, and no forecast of whether or where a film grows, even where the methods agree. A rule that we built on such steps called 22 of 50 published cases of selective deposition rightly (44%), where always saying “no selectivity” gets 25."], "members": [{"member": "BuSH [butanethiol]", "note": "[C₄H₉S]* + AlEt₃ → Et* + [C₄H₉S]AlEt₂, where the inhibitor's group is in square brackets. ", "r²SCAN+rVV10": 1.72, "rev-vdW-DF2": 1.52, "optB88-vdW": 1.09}, {"member": "aniline", "note": "AlEt₃ → C₆H₁₄Al* + H*, by C–H scission. Its top is a constrained structure, and no saddle.", "rev-vdW-DF2": 3.81, "optB88-vdW": 3.7}]}, {"quantity": "the whole precursor's adsorption energy on the layer with one molecule missing, in eV", "methods_and_checks": ["Plane-wave PAW DFT on slabs in the DFT code. Learned potentials proposed the structures, r²SCAN+rVV10 converged them, and any other method is a single point on those. Energies have no zero-point terms. Each member has the fastest of its searched reactions, by transition-state theory at 250 °C and 10 Pa, so the sort can change along the series. A product can fall back until its by-product leaves, or until a further step uses it up, which is assumed to take a second. An H atom that splits off an arriving molecule on a metal is assumed not to return. The layer is one packing in a small periodic cell, on an ideal slab, and a missing molecule repeats in every cell. A real layer has a range of gaps, and boundaries and dirt, and can spread aside to make room. A co-reactant can also change it, as by hydrolysing a silane's remaining ligands. So these numbers don't say whether a real film grows. No barrier in a layer has been checked against a measurement. Forty cases on layers were searched again, from another seed and with twice the effort. In r²SCAN+rVV10, 76 bound states moved by 0.06 eV on average (5% of the binding), and three were lower by 0.2 to 0.9 eV. 126 reactions' tops moved by 0.15 eV (13% of their mean distance from the gas's level): 12 were lower by 0.2 to 1.3 eV, and 14 higher by 0.2 to 1.0. So the fastest rate at 250 °C moved over a hundredfold on 17 of 75 faces. Both searches share their potentials and their rules for sites, and can miss the same path. These are calculated steps on ideal slabs, and no forecast of whether or where a film grows, even where the methods agree. A rule that we built on such steps called 22 of 50 published cases of selective deposition rightly (44%), where always saying “no selectivity” gets 25."], "members": [{"member": "BuSH [butanethiol]", "r²SCAN+rVV10": -0.7, "rev-vdW-DF2": -0.6, "optB88-vdW": -0.88}, {"member": "aniline", "r²SCAN+rVV10": -0.72, "rev-vdW-DF2": -0.63, "optB88-vdW": -0.89}], "agreement": {"margin": 0.1, "all methods": {"on_each_member's_sign": {"agree": 2, "disagree": 0}, "on_each_pair's_order": {"agree": 0, "disagree": 0, "too_close_to_tell": 1}}, "rev-vdW-DF2 against r²SCAN+rVV10": {"on_each_member's_sign": {"agree": 2, "disagree": 0}, "on_each_pair's_order": {"agree": 0, "disagree": 0, "too_close_to_tell": 1}, "mean_difference": 0.095, "mean_absolute_difference_as_percent_of_the_mean_size": 13.4, "mean_absolute_difference_in_changes_between_members_as_percent_of_their_mean_size": null}, "optB88-vdW against r²SCAN+rVV10": {"on_each_member's_sign": {"agree": 2, "disagree": 0}, "on_each_pair's_order": {"agree": 0, "disagree": 0, "too_close_to_tell": 1}, "mean_difference": -0.175, "mean_absolute_difference_as_percent_of_the_mean_size": 24.6, "mean_absolute_difference_in_changes_between_members_as_percent_of_their_mean_size": null}}}]}